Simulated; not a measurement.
{"series": "Selective deposition: each precursor on a layer of Hacac [acetylacetone (enol)] on bare Ru(0001)", "what_changes": "the precursor", "about": "These values are gathered from the members' own records, and the series may have further members that aren't given here. A pair of members is compared in the methods that have both. The methods disagree on it if two put it in opposite orders, each by more than any stated margin, and it's otherwise too close to tell if one is within that margin. Signs are counted likewise. A percentage is null where the mean size is within the margin. Agreement between methods doesn't show that they're right.", "quantities": [{"quantity": "the whole precursor's adsorption energy on the full layer, in eV", "methods_and_checks": ["Plane-wave PAW DFT on slabs in the DFT code. Learned potentials proposed the structures, r²SCAN+rVV10 converged them, and any other method is a single point on those. Energies have no zero-point terms. Each member has the fastest of its searched reactions, by transition-state theory at 250 °C and 10 Pa, so the sort can change along the series. A product can fall back until its by-product leaves, or until a further step uses it up, which is assumed to take a second. An H atom that splits off an arriving molecule on a metal is assumed not to return. The layer is one packing in a small periodic cell, on an ideal slab, and a missing molecule repeats in every cell. A real layer has a range of gaps, and boundaries and dirt, and can spread aside to make room. A co-reactant can also change it, as by hydrolysing a silane's remaining ligands. So these numbers don't say whether a real film grows. No barrier in a layer has been checked against a measurement. Forty cases on layers were searched again, from another seed and with twice the effort. In r²SCAN+rVV10, 76 bound states moved by 0.06 eV on average (5% of the binding), and three were lower by 0.2 to 0.9 eV. 126 reactions' tops moved by 0.15 eV (13% of their mean distance from the gas's level): 12 were lower by 0.2 to 1.3 eV, and 14 higher by 0.2 to 1.0. So the fastest rate at 250 °C moved over a hundredfold on 17 of 75 faces. Both searches share their potentials and their rules for sites, and can miss the same path. These are calculated steps on ideal slabs, and no forecast of whether or where a film grows, even where the methods agree. A rule that we built on such steps called 22 of 50 published cases of selective deposition rightly (44%), where always saying “no selectivity” gets 25."], "members": [{"member": "AlMe₂(OiPr) [isopropoxodimethylaluminium]", "r²SCAN+rVV10": -1.51, "rev-vdW-DF2": -1.22, "optB88-vdW": -1.45}, {"member": "CoCp(CO)₂ [dicarbonyl(cyclopentadienyl)cobalt]", "note": "It binds more strongly beyond a barrier to its entry.", "r²SCAN+rVV10": -0.75, "rev-vdW-DF2": -0.61, "optB88-vdW": -0.83}, {"member": "CoCp₂ [bis(cyclopentadienyl)cobalt]", "r²SCAN+rVV10": -0.89, "rev-vdW-DF2": -0.9, "optB88-vdW": -1.11}, {"member": "Hf(MeCp)₂Me(OMe) [methoxo(methyl)bis(methylcyclopentadienyl)hafnium]", "r²SCAN+rVV10": -1.01, "rev-vdW-DF2": -0.86, "optB88-vdW": -1.21}, {"member": "Hf(NEtMe)₄ [tetrakis(ethylmethylamido)hafnium]", "r²SCAN+rVV10": -1.15, "rev-vdW-DF2": -0.99, "optB88-vdW": -1.42}, {"member": "Hf(OtBu)₄ [tetrakis(tert-butoxo)hafnium]", "r²SCAN+rVV10": -1.21, "rev-vdW-DF2": -0.99, "optB88-vdW": -1.49}, {"member": "HfCl₄ [hafnium tetrachloride]", "r²SCAN+rVV10": -1.33, "rev-vdW-DF2": -0.99, "optB88-vdW": -1.26}, {"member": "HfCp(NMe₂)₃ [(cyclopentadienyl)tris(dimethylamido)hafnium]", "r²SCAN+rVV10": -1.03, "rev-vdW-DF2": -0.87, "optB88-vdW": -1.21}, {"member": "HfCp(OMe)₃ [(cyclopentadienyl)trimethoxohafnium]", "r²SCAN+rVV10": -0.91, "rev-vdW-DF2": -0.75, "optB88-vdW": -1.04}, {"member": "HfCpCl₃ [trichloro(cyclopentadienyl)hafnium]", "r²SCAN+rVV10": -0.76, "rev-vdW-DF2": -0.64, "optB88-vdW": -0.86}, {"member": "HfCp₂Cl₂ [dichlorobis(cyclopentadienyl)hafnium]", "r²SCAN+rVV10": -0.96, "rev-vdW-DF2": -0.84, "optB88-vdW": -1.12}, {"member": "HfCp₂Me₂ [bis(cyclopentadienyl)dimethylhafnium]", "r²SCAN+rVV10": -0.94, "rev-vdW-DF2": -0.81, "optB88-vdW": -1.1}, {"member": "HfI₄ [hafnium tetraiodide]", "r²SCAN+rVV10": -0.76, "rev-vdW-DF2": -0.66, "optB88-vdW": -0.88}, {"member": "MoCl₅ [molybdenum pentachloride]", "note": "It binds more strongly beyond a barrier to its entry. It's held by a transfer of charge, with no bond, and so this depends on its coverage.", "r²SCAN+rVV10": -2.03, "rev-vdW-DF2": -1.52, "optB88-vdW": -1.78}, {"member": "MoO₂Cl₂ [dichlorodioxomolybdenum]", "r²SCAN+rVV10": -1.2, "rev-vdW-DF2": -0.77, "optB88-vdW": -1.0}, {"member": "Ru(EtCp)(dmpd) [(2,4-dimethylpentadienyl)(ethylcyclopentadienyl)ruthenium]", "r²SCAN+rVV10": -0.98, "rev-vdW-DF2": -0.86, "optB88-vdW": -1.17}, {"member": "Ru(EtCp)₂ [bis(ethylcyclopentadienyl)ruthenium]", "r²SCAN+rVV10": -0.95, "rev-vdW-DF2": -0.85, "optB88-vdW": -1.17}, {"member": "Ru(PhEt)(Et-chd) [(1-ethyl-1,4-cyclohexadiene)(ethylbenzene)ruthenium]", "r²SCAN+rVV10": -1.04, "rev-vdW-DF2": -0.91, "optB88-vdW": -1.24}, {"member": "Ru(acac)₂(CO)₂ [bis(acetylacetonato)dicarbonylruthenium]", "r²SCAN+rVV10": -1.19, "rev-vdW-DF2": -0.65, "optB88-vdW": -0.92}, {"member": "Ru(chd)(CO)₃ [tricarbonyl(1,3-cyclohexadiene)ruthenium]", "r²SCAN+rVV10": -0.79, "rev-vdW-DF2": -0.67, "optB88-vdW": -0.91}, {"member": "Ru(cymene)(chd) [(1,3-cyclohexadiene)(p-cymene)ruthenium]", "r²SCAN+rVV10": -1.05, "rev-vdW-DF2": -0.89, "optB88-vdW": -1.23}, {"member": "Ru(dmbd)(CO)₃ [tricarbonyl(2,3-dimethylbutadiene)ruthenium]", "note": "It binds more strongly beyond a barrier to its entry.", "r²SCAN+rVV10": -0.79, "rev-vdW-DF2": -0.66, "optB88-vdW": -0.94}, {"member": "Ru(dmpd)₂ [bis(2,4-dimethylpentadienyl)ruthenium]", "r²SCAN+rVV10": -0.85, "rev-vdW-DF2": -0.72, "optB88-vdW": -1.01}, {"member": "RuCpEt(CO)₂ [dicarbonyl(cyclopentadienyl)(ethyl)ruthenium]", "r²SCAN+rVV10": -0.81, "rev-vdW-DF2": -0.69, "optB88-vdW": -0.94}, {"member": "RuCp₂ [bis(cyclopentadienyl)ruthenium]", "r²SCAN+rVV10": -0.82, "rev-vdW-DF2": -0.71, "optB88-vdW": -0.94}, {"member": "RuO₄ [ruthenium tetroxide]", "r²SCAN+rVV10": -1.94, "rev-vdW-DF2": -1.41, "optB88-vdW": -1.56}, {"member": "Ta(NMe₂)₅ [pentakis(dimethylamido)tantalum]", "r²SCAN+rVV10": -1.07, "rev-vdW-DF2": -0.91, "optB88-vdW": -1.3}, {"member": "Ti(NMe₂)₄ [tetrakis(dimethylamido)titanium]", "r²SCAN+rVV10": -0.92, "rev-vdW-DF2": -0.78, "optB88-vdW": -1.12}, {"member": "TiCl₄ [titanium tetrachloride]", "r²SCAN+rVV10": -0.81, "rev-vdW-DF2": -0.66, "optB88-vdW": -0.85}]}, {"quantity": "the energy of the fastest reaction's top on the full layer, from the reactants, in eV"}, {"quantity": "the whole precursor's adsorption energy on the layer with one molecule missing, in eV", "methods_and_checks": ["Plane-wave PAW DFT on slabs in the DFT code. Learned potentials proposed the structures, r²SCAN+rVV10 converged them, and any other method is a single point on those. Energies have no zero-point terms. Each member has the fastest of its searched reactions, by transition-state theory at 250 °C and 10 Pa, so the sort can change along the series. A product can fall back until its by-product leaves, or until a further step uses it up, which is assumed to take a second. An H atom that splits off an arriving molecule on a metal is assumed not to return. The layer is one packing in a small periodic cell, on an ideal slab, and a missing molecule repeats in every cell. A real layer has a range of gaps, and boundaries and dirt, and can spread aside to make room. A co-reactant can also change it, as by hydrolysing a silane's remaining ligands. So these numbers don't say whether a real film grows. No barrier in a layer has been checked against a measurement. Forty cases on layers were searched again, from another seed and with twice the effort. In r²SCAN+rVV10, 76 bound states moved by 0.06 eV on average (5% of the binding), and three were lower by 0.2 to 0.9 eV. 126 reactions' tops moved by 0.15 eV (13% of their mean distance from the gas's level): 12 were lower by 0.2 to 1.3 eV, and 14 higher by 0.2 to 1.0. So the fastest rate at 250 °C moved over a hundredfold on 17 of 75 faces. Both searches share their potentials and their rules for sites, and can miss the same path. These are calculated steps on ideal slabs, and no forecast of whether or where a film grows, even where the methods agree. A rule that we built on such steps called 22 of 50 published cases of selective deposition rightly (44%), where always saying “no selectivity” gets 25."], "members": [{"member": "AlMe₂(OiPr) [isopropoxodimethylaluminium]", "r²SCAN+rVV10": -1.74, "rev-vdW-DF2": -1.39, "optB88-vdW": -1.64}, {"member": "CoCp(CO)₂ [dicarbonyl(cyclopentadienyl)cobalt]", "r²SCAN+rVV10": -0.84, "rev-vdW-DF2": -0.69, "optB88-vdW": -0.9}, {"member": "CoCp₂ [bis(cyclopentadienyl)cobalt]", "r²SCAN+rVV10": -1.11, "rev-vdW-DF2": -1.1, "optB88-vdW": -1.26}, {"member": "Hf(MeCp)₂Me(OMe) [methoxo(methyl)bis(methylcyclopentadienyl)hafnium]", "r²SCAN+rVV10": -1.29, "rev-vdW-DF2": -0.98, "optB88-vdW": -1.26}, {"member": "Hf(NEtMe)₄ [tetrakis(ethylmethylamido)hafnium]", "r²SCAN+rVV10": -1.39, "rev-vdW-DF2": -1.12, "optB88-vdW": -1.46}, {"member": "Hf(OtBu)₄ [tetrakis(tert-butoxo)hafnium]", "r²SCAN+rVV10": -1.29, "rev-vdW-DF2": -1.05, "optB88-vdW": -1.53}, {"member": "HfCl₄ [hafnium tetrachloride]", "r²SCAN+rVV10": -1.59, "rev-vdW-DF2": -1.28, "optB88-vdW": -1.49}, {"member": "HfCp(NMe₂)₃ [(cyclopentadienyl)tris(dimethylamido)hafnium]", "r²SCAN+rVV10": -1.21, "rev-vdW-DF2": -0.94, "optB88-vdW": -1.25}, {"member": "HfCp(OMe)₃ [(cyclopentadienyl)trimethoxohafnium]", "r²SCAN+rVV10": -1.21, "rev-vdW-DF2": -0.79, "optB88-vdW": -1.11}, {"member": "HfCpCl₃ [trichloro(cyclopentadienyl)hafnium]", "r²SCAN+rVV10": -1.38, "rev-vdW-DF2": -1.08, "optB88-vdW": -1.24}, {"member": "HfCp₂Cl₂ [dichlorobis(cyclopentadienyl)hafnium]", "r²SCAN+rVV10": -1.16, "rev-vdW-DF2": -0.89, "optB88-vdW": -1.13}, {"member": "HfCp₂Me₂ [bis(cyclopentadienyl)dimethylhafnium]", "r²SCAN+rVV10": -1.15, "rev-vdW-DF2": -0.92, "optB88-vdW": -1.12}, {"member": "HfI₄ [hafnium tetraiodide]", "r²SCAN+rVV10": -2.04, "rev-vdW-DF2": -1.71, "optB88-vdW": -1.89}, {"member": "MoCl₅ [molybdenum pentachloride]", "r²SCAN+rVV10": -3.64, "rev-vdW-DF2": -2.65, "optB88-vdW": -2.75}, {"member": "MoO₂Cl₂ [dichlorodioxomolybdenum]", "r²SCAN+rVV10": -2.75, "rev-vdW-DF2": -2.23, "optB88-vdW": -2.24}, {"member": "Ru(EtCp)(dmpd) [(2,4-dimethylpentadienyl)(ethylcyclopentadienyl)ruthenium]", "r²SCAN+rVV10": -1.09, "rev-vdW-DF2": -0.88, "optB88-vdW": -1.17}, {"member": "Ru(EtCp)₂ [bis(ethylcyclopentadienyl)ruthenium]", "r²SCAN+rVV10": -1.12, "rev-vdW-DF2": -0.92, "optB88-vdW": -1.21}, {"member": "Ru(PhEt)(Et-chd) [(1-ethyl-1,4-cyclohexadiene)(ethylbenzene)ruthenium]", "r²SCAN+rVV10": -1.29, "rev-vdW-DF2": -1.02, "optB88-vdW": -1.35}, {"member": "Ru(acac)₂(CO)₂ [bis(acetylacetonato)dicarbonylruthenium]", "r²SCAN+rVV10": -1.99, "rev-vdW-DF2": -1.3, "optB88-vdW": -1.43}, {"member": "Ru(chd)(CO)₃ [tricarbonyl(1,3-cyclohexadiene)ruthenium]", "r²SCAN+rVV10": -3.2, "rev-vdW-DF2": -2.61, "optB88-vdW": -2.48}, {"member": "Ru(cymene)(chd) [(1,3-cyclohexadiene)(p-cymene)ruthenium]", "r²SCAN+rVV10": -1.05, "rev-vdW-DF2": -0.87, "optB88-vdW": -1.19}, {"member": "Ru(dmbd)(CO)₃ [tricarbonyl(2,3-dimethylbutadiene)ruthenium]", "r²SCAN+rVV10": -1.04, "rev-vdW-DF2": -0.69, "optB88-vdW": -0.9}, {"member": "Ru(dmpd)₂ [bis(2,4-dimethylpentadienyl)ruthenium]", "r²SCAN+rVV10": -1.09, "rev-vdW-DF2": -0.89, "optB88-vdW": -1.2}, {"member": "RuCpEt(CO)₂ [dicarbonyl(cyclopentadienyl)(ethyl)ruthenium]", "note": "It binds more strongly beyond a barrier to its entry.", "r²SCAN+rVV10": -0.92, "rev-vdW-DF2": -0.75, "optB88-vdW": -0.99}, {"member": "RuCp₂ [bis(cyclopentadienyl)ruthenium]", "r²SCAN+rVV10": -0.87, "rev-vdW-DF2": -0.66, "optB88-vdW": -0.87}, {"member": "RuO₄ [ruthenium tetroxide]", "r²SCAN+rVV10": -4.53, "rev-vdW-DF2": -3.9, "optB88-vdW": -4.12}, {"member": "Ta(NMe₂)₅ [pentakis(dimethylamido)tantalum]", "r²SCAN+rVV10": -1.17, "rev-vdW-DF2": -0.93, "optB88-vdW": -1.27}, {"member": "Ti(NMe₂)₄ [tetrakis(dimethylamido)titanium]", "r²SCAN+rVV10": -1.0, "rev-vdW-DF2": -0.77, "optB88-vdW": -1.07}, {"member": "TiCl₄ [titanium tetrachloride]", "r²SCAN+rVV10": -1.43, "rev-vdW-DF2": -1.14, "optB88-vdW": -1.31}]}, {"quantity": "the energy of the fastest reaction's top on the layer with one molecule missing, from the reactants, in eV"}]}